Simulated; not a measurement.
{"property": "binding of a point defect to a dislocation", "host": "Pt", "host_structure": "fcc", "dislocation": "1/2⟨110⟩ edge dislocation", "burgers_vector": "1/2⟨110⟩, 2.77 Å long", "line": "⟨112⟩", "glide_plane": "{111}", "defect": "Rh in place of Pt", "series": ["Substitutes for Pt, and its vacancy, at the 1/2⟨110⟩ edge dislocation in Pt, by defect", "Rh in place of Pt at the dislocations of Pt, by dislocation", "Substitutional Rh at the 1/2⟨110⟩ edge dislocation in fcc elements, by host"], "definition": "The defect's energy in the perfect crystal less that at its best place found at the core, each over the same cell without it, so that a positive value means attraction. The defect is defined by the atoms added and removed, and may take any shape.", "cell": "A periodic cell of 744 atoms, 9.6 Å long along the line, has two straight dislocations of opposite sign. Each lies 25 Å from the nearest other, and the cell was strained to cancel its mean normal stresses across the line, which leaves shear stresses of up to 0.5 GPa. Like dislocations repeat every 43 Å on a glide plane, which makes a split or spread core narrower than a lone one. One dislocation takes the defect.", "method": "Plane-wave PAW DFT in our DFT code, at 0 K, with no vibrations or spin–orbit coupling. Every run has a cutoff of 330 eV (the middle of its fade, and below the program's default for many elements), with our DFT code's larger frozen core for Pt, and Gaussian smearing of 0.25 eV. PBEsol relaxed the structures, at its own lattice. The values in r²SCAN and RPBE are single points on those, scaled to each one's own volume. Each supercell's energy follows our DFT code's search for lower electronic states, magnetic ones included. The reference is a perfect supercell of 288 atoms with the same length along the line. Forces are under 0.02 eV/Å, with the atoms over 11 Å across the line from the defect held, on a 1×1×2 k-mesh that is shifted by a quarter step. Half-shifted meshes of 2×2×7 and 3×3×7 in the two cells, run from the same moments with no new search, change PBEsol's binding by +0.01 eV, which is added to each method's value. They also decide between places within 0.08 eV.", "search": "At the core the learned potential PET-MAD made 47 relaxations, from unlike sites and from random leaps. DFT relaxed 6 structures: the lowest of those and some sites picked for their strain or bonding. The perfect crystal was searched likewise, with 1 in DFT.", "known_errors": "This kind of calculation narrowly missed its check against measurements. r²SCAN gave 9 of 13 bindings within a factor of 1.5 (median error 18%), while H in Al, N in Fe, O in Ta and Ag in Al were 36 to 70% too weak. Differences between like cases had 13 of 16 signs right, but a median error of 53%, where 50% was allowed. That covers only the hosts Al, Fe, Ni, Cu, Ag, Ta and W. In a test with embedded-atom potentials, this cell bound a vacancy 16% more strongly in Al and 26% more strongly in Cu than a cell over twice as wide. In 5 DFT repeats, a line at least half as long again changed the binding by 0.015 eV (3%) on average. In 11 random cases, a search twice as wide and from another seed changed none by over 0.03 eV (3%). On nine bindings in Al, Cu, Mo and W, eight of them in smaller cells, r²SCAN in VASP differed by 0.012 eV (2%) on average, and by at most 0.035 eV (9%). On 27 in Al, Nb and Ta it differed by 0.029 eV (4%) on average, and most for Fe, whose moments differed too: by 0.12 eV (14%) in Ta, and by 0.23 eV in Nb, where our DFT code found no binding. In 58 tests of r²SCAN, PBEsol and RPBE on small cells, these settings gave forces within 0.5% of those at 600 eV with the default cores.", "doubts": ["Some of these results are doubtful; see the notes after them."], "binding_energy_eV": {"PBEsol": 0.02, "r²SCAN": 0.01, "RPBE": 0.01}, "agreement": "At least one is within 0.03 eV of zero, so the sign is unsure. They span 0.01 eV, or 75% of their mean size.", "by_place": {"about": "PBEsol's binding at each unlike place that it relaxed, on the relaxations' mesh, plus the finer meshes' change of the best place's binding. So the other rows can be 0.1 eV off.", "columns": ["x from the core's middle (Å)", "y", "the clean site's volume (% over the crystal's)", "nearest atoms", "binding (eV)"], "rows": [[-4.5, -3.2, -1.2, "12 Pt at 2.68–2.80 Å", 0.02], [-0.5, -3.3, -0.8, "12 Pt at 2.68–2.87 Å", 0.01], [7.8, -12.2, -0.1, "12 Pt at 2.74–2.78 Å", -0.01, "between the dislocations"], [-3.1, -1.0, -1.6, "11 Pt at 2.59–2.80 Å", -0.03], [3.5, -1.0, -1.5, "11 Pt at 2.60–2.80 Å", -0.03], [-0.5, 1.3, 8.3, "12 Pt at 2.66–3.09 Å", -0.15]]}, "structures_in_PBEsol": {"about": "Of the main states. Atoms are given in Å from the guest, with z along the line, and at the core y normal to {111}. The crystal's nearest neighbours are 2.77 Å apart. A Löwdin charge depends on its basis, and suits only a comparison of the two places.", "clean_core": {"atoms_unlike_the_crystal's_by_common_neighbour_analysis_in_4.80_ang_of_line": {"hcp": 6, "other": 8}}, "at_the_core": {"ang_from_the_core's_middle": 5.5, "side": "the extra half-plane's (compressed)", "clean_site's_Voronoi_volume_percent_over_the_crystal's": -1.2, "nearest_atoms": "12 Pt at 2.68–2.80 Å", "ang_off_its_site": 0.01, "host_atoms_that_moved_over_0.3_bonds": 0, "Lowdin_charge_e": 0.1, "moment_added_to_the_cell_muB": 0.0, "atoms": ["Rh 0.00 0.00 0.00", "Pt 2.68 -0.08 -0.03", "Pt -2.68 0.14 0.02", "Pt -1.39 -2.21 -0.77", "Pt 1.34 -0.05 2.37", "Pt -1.34 0.06 -2.38", "Pt -1.34 0.06 2.40", "Pt 1.34 -0.05 -2.40", "Pt -1.19 2.36 0.82", "Pt 1.44 2.24 0.74", "Pt 1.31 -2.32 -0.78", "Pt -0.04 -2.28 1.61", "Pt 0.13 2.29 -1.61", "Pt -2.53 2.45 -1.55", "Pt -2.75 -2.16 1.63", "Pt 2.67 -2.37 1.61", "Pt -0.04 -2.29 -3.18", "Pt 0.13 2.30 3.19", "Pt 2.75 2.24 -1.71"]}, "in_the_perfect_crystal": {"nearest_atoms": "12 Pt at 2.75–2.76 Å", "ang_off_its_site": 0.0, "host_atoms_that_moved_over_0.3_bonds": 0, "Lowdin_charge_e": 0.11, "moment_added_to_the_cell_muB": 0.0, "atoms": ["Rh 0.00 0.00 0.00", "Pt 0.00 -2.25 1.59", "Pt 0.00 2.25 -1.59", "Pt 1.38 2.25 0.80", "Pt -1.38 -2.25 -0.80", "Pt 2.75 0.00 0.00", "Pt -2.75 0.00 0.00", "Pt 1.38 -2.25 -0.80", "Pt -1.38 2.25 0.80", "Pt 1.38 0.00 2.39", "Pt -1.38 0.00 -2.39", "Pt -1.38 0.00 2.39", "Pt 1.38 0.00 -2.39", "Pt 2.77 -2.26 1.60", "Pt -2.77 -2.26 1.60", "Pt 2.77 2.26 -1.60", "Pt -2.77 2.26 -1.60", "Pt 0.00 2.26 3.20", "Pt 0.00 -2.26 -3.20"]}}, "notes_on_the_results": {"doubts": ["The defect is hardly bound or is repelled, so the value is only that of the best place tried, 6 Å from the core's middle, and would tend to zero farther out."]}, "run_times": ["PBEsol relaxation of the host alone in the dipole's cell, with a search for lower electronic states, in our DFT code (744 atoms): 290 s on one H100.", "a search of a defect's sites and shapes, with the learned potential PET-MAD, 2 runs (288 to 744 atoms): 174 to 240 s each on 16 vCPUs (AMD EPYC 9755).", "PBEsol relaxation of the defect in the dipole's cell, with a search for lower electronic states, in our DFT code, 6 runs (744 atoms): 235 to 250 s each on one H100.", "PBEsol single point of the host alone in the dipole's cell, on a finer mesh, in our DFT code (744 atoms): 273 s on one H100.", "PBEsol single point of the defect in the dipole's cell, on a finer mesh, in our DFT code, 3 runs (744 atoms): 162 to 265 s each on one H100.", "r²SCAN single point of the defect in the dipole's cell, with a search for lower electronic states, in our DFT code (744 atoms): 469 s on one H100.", "r²SCAN single point of the host alone in the dipole's cell, with a search for lower electronic states, in our DFT code (744 atoms): 395 s on one H100.", "RPBE single point of the defect in the dipole's cell, with a search for lower electronic states, in our DFT code (744 atoms): 228 s on one H100.", "RPBE single point of the host alone in the dipole's cell, with a search for lower electronic states, in our DFT code (744 atoms): 213 s on one H100.", "PBEsol relaxation of the host alone in the perfect supercell, with a search for lower electronic states, in our DFT code (288 atoms): 32 s on one H100.", "PBEsol relaxation of the defect in the perfect supercell, with a search for lower electronic states, in our DFT code (288 atoms): 51 s on one H100.", "PBEsol single point of the host alone in the perfect supercell, on a finer mesh, in our DFT code (288 atoms): 36 s on one H100.", "PBEsol single point of the defect in the perfect supercell, on a finer mesh, in our DFT code (288 atoms): 41 s on one H100.", "r²SCAN single point of the defect in the perfect supercell, with a search for lower electronic states, in our DFT code (288 atoms): 95 s on one H100.", "r²SCAN single point of the host alone in the perfect supercell, with a search for lower electronic states, in our DFT code (288 atoms): 52 s on one H100.", "RPBE single point of the defect in the perfect supercell, with a search for lower electronic states, in our DFT code (288 atoms): 36 s on one H100.", "RPBE single point of the host alone in the perfect supercell, with a search for lower electronic states, in our DFT code (288 atoms): 32 s on one H100."]}